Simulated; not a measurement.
{"material": "Fm-3m Co₂MnSi(110) on Pbam Bi₂Al₄O₉(010)", "family": "metals on semiconductors and insulators", "design": {"substrate": "Bi2Al4O9", "film": "Co2MnSi", "fit": 1}, "method": "One abrupt interface between two stoichiometric slabs in vacuum, at 0 K, with the film strained to the substrate. Indices are on the axes of each space group's standard setting. Each crystal was relaxed beforehand in r²SCAN+rVV10 in VASP. The learned potential PET-MAD ranked its faces and endings, and with D3 chose the arrangement, and but for magnetic metals and some other magnets set the film's thinning and inner displacements and each slab's far face, which DFT holds as they are. r²SCAN+rVV10 in our DFT code (PAW, 480 eV, dipole correction) relaxed up to 6 Å on each side of the interface, and the same atoms of each slab alone, for up to three pairs of endings. The values are those of the pair with the highest work of separation less the cost of its two cuts, which is the potential's less what the bare slabs gain in DFT. Band edges are those of the unstrained bulk crystals in HSE06, plus any spin–orbit shift from r²SCAN in VASP, lined up by the atoms' potentials in each slab's middle, and followed to the interface along any field there.", "check_against_measurements": {"summary": "The barriers were compared with published measurements on 249 pairs, whatever face was measured and with a pair's two barriers related by its measured gap, and were 0.45 eV off for electrons and 0.53 for holes (root mean square), with the largest misses on wide gaps. Their differences between two substrates under one metal beat predicting none, though for electrons only narrowly without the gaps of over 5 eV, but those between two metals on one substrate didn't: they were 0.44 eV off against 0.38, though 70% of those measured at 0.2 eV or more had the right sign. The works were compared with those of 62 pairs, mostly from liquid drops on ceramics or glass and then raised by 28% (the median by which the solid metals' calculated surface energies exceed their liquids' measured surface tensions), and were 0.76 J/m² too high on average, most of all on nitrides, SiC and diamond, and their differences were worse than predicting none (1.04 against 0.54 J/m²). The dipole is unchecked. Where two metals' barriers were calculated to differ by 0.65 eV or more, the measured difference was typically a third of that, so a ranking of metals is the calculation's, and may not hold in real contacts. The 25 electron barriers that were calculated at 0.6 eV or less, with 1.5 eV or more for holes, were 0.5 eV too low on average. About a fifth of the library was added after this comparison: most of its magnets, ordered alloys and semimetals, every crystal of over 24 atoms, and those with Pr, Nd or a noble gas. Eleven electron barriers with those metals, seven of them Cr's, were then 0.77 eV off, or 0.43 without Cr on BN, which was 2.2 eV too low. Three more were stopped unfinished.", "properties": {"electron barrier": {"bar": "missed, with an error in a change of substrate of 0.63 eV, against a bar of 0.40 and 1.31 for predicting no change", "least_change_taken_as_resolved": "0.65 eV"}, "hole barrier": {"bar": "missed, with an error in a change of substrate of 0.80 eV, against a bar of 0.40 and 1.71 for predicting no change", "least_change_taken_as_resolved": "0.8 eV"}}, "failed": {"a barrier's change between two metals on one substrate": "an error of 0.44 eV, against a bar of 0.40 and 0.38 for predicting no change", "work of separation": "an error in a change of 1.04 J/m², against a bar of 0.45 and 0.54 for predicting no change"}}, "known_limit": "Against measurements of liquid metals on crystals with a gap, this method's works of separation did worse than predicting no change. They are those of ideal, clean faces, and can be many times the measured ones, above all on diamond, SiC and nitrides.", "warnings": ["Only those faces of Bi₂Al₄O₉ that have small cells were tried, so it may have one of lower energy.", "Nothing tests how far the two crystals would react in time, or whether this interface could be grown. Other faces, endings or oxygen contents can give very different values."], "caution": "Some of these results are doubtful; see the notes after them.", "substrate": {"formula": "Bi2Al4O9", "space_group": "Pbam", "lattice_lengths_A": [7.695, 8.102, 5.677], "face": "(010)", "cells_in_the_ending": 1, "outer_planes_before_relaxing": "Bi, O₂ at 0.3 Å, Al at 1.4 Å, O₂ at 2.1 Å", "on_the_relaxed_bare_face": "each element's outermost atom lies at a depth of 0.0 Å for Bi, 0.3 Å for O and 1.5 Å for Al", "hse06_gap_eV": 3.86, "r2scan_rvv10_gap_without_spin_orbit_coupling_eV": 3.17, "spin_orbit_coupling_included": true, "bare_ionisation_energy_eV": 6.43, "bare_electron_affinity_eV": 2.57}, "film": {"formula": "Co2MnSi", "space_group": "Fm-3m", "lattice_lengths_A": [5.573, 5.573, 5.573], "face": "(110)", "cells_in_the_ending": 1, "outer_planes_before_relaxing": "Co₂MnSi, Co₂MnSi at 2.0 Å", "on_the_relaxed_bare_face": "each element's outermost atom lies at a depth of 0.0 Å for Mn, 0.1 Å for Co and 0.2 Å for Si", "note": "The lattice lengths are the unstrained crystal's, and the bare levels the strained film's.", "bare_work_function_eV": 4.79}, "fit": "2 cells of Co₂MnSi(110) on 1 of Bi₂Al₄O₉(010), with [001] along [001], in 43.7 Å² and 123 atoms; the film is strained by +1.9% and −2.4% in the plane and +0.3% along its normal", "values": {"electron_barrier_eV": 1.0, "hole_barrier_eV": 2.86, "work_of_separation_J_per_m2": 0.53, "shortest_distance_across_A": 2.35, "interface_dipole_eV": 1.22}, "standard_errors": {}, "definitions": {"electron_barrier_eV": "The substrate's conduction edge less the Fermi level.", "hole_barrier_eV": "The Fermi level less the substrate's valence edge.", "work_of_separation_J_per_m2": "The energy to part the interface into two relaxed slabs, with the film still strained.", "shortest_distance_across_A": "The shortest distance between an atom of the substrate and one of the film.", "interface_dipole_eV": "How far joining raises the film's levels against the substrate's, from where a common vacuum level puts them."}, "search": ["the learned potential PET-MAD, with D3's dispersion, relaxed 32 placings, and has a work of separation of 0.47 J/m² for this one", "Bi₂Al₄O₉ ends, before relaxing and in one cell of its face, in Bi, O₂ at 0.3 Å, Al at 1.4 Å, O₂ at 2.1 Å", "Co₂MnSi ends, before relaxing and in one cell of its face, in Co₂MnSi, Co₂MnSi at 2.0 Å", "the potential has no spin, and was given Ni in place of Co", "in the search, ferromagnetic Co₂MnSi kept its bulk's structure throughout"], "other_endings": [], "bonding": "shortest distance across 2.35 Å (Co–O, the film's atom first); contacts within 1.17 times their covalent radii and 0.7 Å of both atoms' shortest: Co–Bi 2.3 per nm² at 2.42 Å, Mn–Bi 2.3 per nm² at 3.11 Å", "structure": {"cell_A": [[5.677, 0.0, 0.0], [0.0, 7.695, 0.0], [0.0, 0.0, 48.0]], "symbols": "Bi O O Al O O Al Al O O O Al Bi O O O O Bi Al O O Al Al O O O Al Bi O O O O Bi Al O O Al Al O O O Al Bi O O O O Bi Al O O Al Al O O O Al Bi O O O O Bi Al O O Al Al O O O Al O O Bi Co Co Mn Si Co Co Mn Si Co Co Mn Si Co Co Mn Si Co Co Mn Si Co Co Mn Si Co Co Mn Si Co Co Mn Si Co Co Mn Si Co Co Mn Si Co Co Mn Si Co Co Mn Si", "substrate_atoms": 75, "positions_from_the_learned_potential_A": [[5.57, 1.95, 7.13], [1.67, 2.85, 7.38], [4.44, 3.17, 8.31], [2.82, 2.62, 8.66], [2.89, 0.83, 8.95], [0.07, 0.73, 8.89], [4.26, 7.64, 9.83], [1.49, 7.62, 9.82], [2.35, 3.44, 10.13], [0.03, 6.53, 10.28], [2.86, 6.43, 10.2], [2.77, 4.88, 11.04], [0.13, 2.69, 11.02], [1.45, 0.92, 11.37], [4.27, 0.93, 11.36], [4.23, 4.78, 12.06], [1.39, 4.86, 12.15], [5.62, 6.42, 12.42], [2.87, 1.15, 12.45], [2.83, 2.78, 13.07], [0.0, 2.75, 13.21], [1.48, 3.85, 13.76], [4.2, 3.85, 13.76], [2.84, 0.0, 13.76], [0.0, 4.95, 14.32], [2.84, 4.91, 14.47], [2.84, 6.55, 15.08], [0.0, 1.28, 15.1], [1.42, 2.87, 15.43], [4.26, 2.87, 15.43], [4.26, 6.72, 16.14], [1.42, 6.72, 16.14], [0.0, 5.13, 16.48], [2.84, 2.7, 16.5], [2.84, 1.06, 17.11], [0.0, 1.1, 17.26], [4.2, 0.0, 17.81], [1.48, 0.0, 17.81], [2.84, 3.85, 17.81], [0.0, 6.59, 18.37], [2.84, 6.64, 18.52], [2.84, 4.99, 19.13], [0.0, 2.56, 19.15], [1.42, 0.97, 19.48], [4.26, 0.97, 19.48], [4.26, 4.82, 20.19], [1.42, 4.82, 20.19], [0.0, 6.41, 20.53], [2.84, 1.14, 20.55], [2.84, 2.79, 21.16], [0.0, 2.75, 21.31], [1.48, 3.85, 21.86], [4.2, 3.85, 21.86], [2.84, 0.0, 21.86], [5.66, 4.94, 22.46], [2.84, 4.91, 22.55], [2.81, 6.54, 23.18], [0.05, 1.28, 23.21], [1.44, 2.91, 23.57], [4.28, 2.83, 23.48], [4.22, 6.76, 24.26], [1.41, 6.75, 24.27], [5.55, 5.01, 24.62], [2.9, 2.81, 24.59], [2.81, 1.25, 25.43], [5.65, 1.15, 25.36], [4.18, 0.07, 25.81], [1.41, 0.04, 25.8], [3.28, 4.25, 25.5], [5.61, 6.91, 26.69], [2.79, 6.86, 26.71], [2.86, 5.07, 26.98], [4.02, 4.77, 28.25], [1.26, 4.52, 27.43], [0.09, 5.77, 28.52], [4.42, 2.6, 40.87], [1.58, 2.6, 40.87], [3.0, 4.52, 40.87], [0.16, 4.52, 40.87], [1.58, 4.52, 38.89], [4.42, 4.52, 38.89], [0.16, 2.6, 38.89], [3.0, 2.6, 38.89], [4.42, 2.6, 36.92], [1.58, 2.6, 36.92], [3.0, 4.52, 36.92], [0.16, 4.52, 36.92], [1.58, 4.52, 34.94], [4.42, 4.52, 34.94], [0.16, 2.6, 34.94], [3.0, 2.6, 34.94], [4.42, 2.6, 32.96], [1.58, 2.6, 32.96], [3.0, 4.52, 32.96], [0.16, 4.52, 32.96], [1.58, 4.52, 30.99], [4.42, 4.52, 30.99], [0.16, 2.6, 30.99], [3.0, 2.6, 30.99], [4.42, 6.45, 40.87], [1.58, 6.45, 40.87], [3.0, 0.67, 40.87], [0.16, 0.67, 40.87], [1.58, 0.67, 38.89], [4.42, 0.67, 38.89], [0.16, 6.45, 38.89], [3.0, 6.45, 38.89], [4.42, 6.45, 36.92], [1.58, 6.45, 36.92], [3.0, 0.67, 36.92], [0.16, 0.67, 36.92], [1.58, 0.67, 34.94], [4.42, 0.67, 34.94], [0.16, 6.45, 34.94], [3.0, 6.45, 34.94], [4.42, 6.45, 32.96], [1.58, 6.45, 32.96], [3.0, 0.67, 32.96], [0.16, 0.67, 32.96], [1.58, 0.67, 30.99], [4.42, 0.67, 30.99], [0.16, 6.45, 30.99], [3.0, 6.45, 30.99]], "relaxed_positions_A": [[5.57, 1.95, 7.13], [1.67, 2.85, 7.38], [4.44, 3.17, 8.31], [2.82, 2.62, 8.66], [2.89, 0.83, 8.95], [0.07, 0.73, 8.89], [4.26, 7.64, 9.83], [1.49, 7.62, 9.82], [2.35, 3.44, 10.13], [0.03, 6.53, 10.28], [2.86, 6.43, 10.2], [2.77, 4.88, 11.04], [0.13, 2.69, 11.02], [1.45, 0.92, 11.37], [4.27, 0.93, 11.36], [4.23, 4.78, 12.06], [1.39, 4.86, 12.15], [5.62, 6.42, 12.42], [2.87, 1.15, 12.45], [2.83, 2.78, 13.07], [0.0, 2.75, 13.21], [1.48, 3.85, 13.76], [4.2, 3.85, 13.76], [2.84, 0.0, 13.76], [0.0, 4.95, 14.32], [2.84, 4.91, 14.47], [2.84, 6.55, 15.08], [0.0, 1.28, 15.1], [1.42, 2.87, 15.43], [4.26, 2.87, 15.43], [4.26, 6.72, 16.14], [1.42, 6.72, 16.14], [0.0, 5.13, 16.48], [2.84, 2.7, 16.5], [2.84, 1.06, 17.11], [0.0, 1.1, 17.26], [4.2, 0.0, 17.81], [1.48, 0.0, 17.81], [2.84, 3.85, 17.81], [0.0, 6.59, 18.37], [2.84, 6.64, 18.52], [2.84, 4.99, 19.13], [0.0, 2.56, 19.15], [1.42, 0.97, 19.48], [4.26, 0.97, 19.48], [4.26, 4.82, 20.19], [1.42, 4.82, 20.19], [0.0, 6.41, 20.53], [2.84, 1.14, 20.55], [2.84, 2.79, 21.16], [0.0, 2.75, 21.31], [1.48, 3.85, 21.86], [4.2, 3.85, 21.86], [2.84, 0.0, 21.86], [5.66, 4.94, 22.45], [2.84, 4.91, 22.57], [2.8, 6.55, 23.18], [0.06, 1.29, 23.23], [1.45, 2.92, 23.59], [4.28, 2.83, 23.48], [4.21, 6.78, 24.26], [1.4, 6.77, 24.26], [5.56, 5.02, 24.62], [2.91, 2.81, 24.62], [2.79, 1.25, 25.46], [5.64, 1.16, 25.38], [4.16, 0.06, 25.81], [1.39, 0.05, 25.81], [3.39, 4.2, 25.58], [5.56, 6.89, 26.67], [2.76, 6.82, 26.68], [2.79, 5.05, 26.97], [3.79, 4.83, 28.44], [1.13, 4.47, 27.12], [0.06, 5.67, 28.41], [3.3, 3.69, 40.56], [0.46, 3.69, 40.56], [1.88, 5.62, 40.56], [-0.96, 5.62, 40.56], [0.46, 5.62, 38.58], [3.3, 5.62, 38.58], [-0.96, 3.69, 38.58], [1.88, 3.69, 38.58], [3.3, 3.69, 36.61], [0.46, 3.69, 36.61], [1.88, 5.62, 36.61], [-0.96, 5.62, 36.61], [0.47, 5.61, 34.63], [3.29, 5.61, 34.64], [-0.96, 3.69, 34.64], [1.87, 3.69, 34.63], [3.33, 3.69, 32.65], [0.41, 3.69, 32.66], [1.91, 5.61, 32.68], [-0.98, 5.61, 32.64], [0.53, 5.65, 30.79], [3.24, 5.61, 30.58], [-0.99, 3.64, 30.52], [1.84, 3.7, 30.82], [3.3, 7.54, 40.56], [0.46, 7.54, 40.56], [1.88, 1.77, 40.56], [-0.96, 1.77, 40.56], [0.46, 1.77, 38.58], [3.3, 1.77, 38.58], [-0.96, 7.54, 38.58], [1.88, 7.54, 38.58], [3.3, 7.54, 36.61], [0.46, 7.54, 36.61], [1.88, 1.77, 36.61], [-0.96, 1.77, 36.61], [0.46, 1.77, 34.64], [3.29, 1.77, 34.64], [-0.96, 7.54, 34.65], [1.88, 7.54, 34.65], [3.32, 7.54, 32.7], [0.43, 7.54, 32.69], [1.87, 1.77, 32.71], [-0.96, 1.77, 32.63], [0.56, 1.76, 30.72], [3.16, 1.76, 30.74], [-0.99, 7.6, 30.67], [1.91, 7.53, 30.84]], "largest_force_eV_per_A": 0.069}, "notes_on_the_results": {"warnings": ["The joined cell has rearranged, moving an atom of O in Bi₂Al₄O₉ by 1.3 Å, and another search could end elsewhere."]}, "run_times": ["structure search with the learned potential PET-MAD and D3 (123 atoms): 377 s on 16 vCPUs (AMD EPYC).", "r²SCAN+rVV10 potentials and edges of a bulk crystal in our DFT code (30 atoms): 7 s on 16 vCPUs (AMD EPYC).", "HSE06 band edges of a bulk crystal in our DFT code (30 atoms): 16 s on 60 vCPUs (AMD EPYC).", "r²SCAN+rVV10 relaxation of a slab in our DFT code, 5 runs (48 to 123 atoms): 48 to 2,003 s each on 16 vCPUs (AMD EPYC, Intel Xeon).", "r²SCAN+rVV10 single point of a slab in our DFT code, 3 runs (48 to 123 atoms): 67 to 576 s each on 16 vCPUs (Intel Xeon)."]}